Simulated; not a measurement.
{"reaction": "NbF5 + SiH3N(CH3)2 → Nb(N(CH3)2)F4 + SiH3F", "what": "Exchange of ligands in the gas: F on Nb changes places with N(CH3)2 on the Si of SiH3N(CH3)2.", "about": "One reaction of two uncharged molecules in the gas. The first is a precursor for atomic layer or chemical vapour deposition, a fragment of one or the product of its earlier exchanges, and the other a co-reactant, etchant, by-product or radical that it may meet. Such reactions run where doses overlap, and are only analogues of those on a surface. The reaction was listed by rule, so the same pair may react faster in another way, and its molecules may never have been made. Each is taken as a monomer, though some, such as BH3 and many of Al's, dimerise. Formulas show which atoms are joined, and no multiple bonds.", "method": {"program": "PySCF 2.15.1, in Gaussian basis sets with density fitting. Elements beyond Kr have scalar-relativistic core potentials, and lighter ones no relativity.", "search": "The learned potential OrbMol-v2 searched each molecule's shapes, conformers and spins. It sought the path from random guesses with the bonds half made, and by drawing the free molecules together, and followed each saddle down on both sides. Isomers of one complex are taken to interconvert freely.", "structures": "The lowest few forms of each molecule and the lowest path's saddles were relaxed in ωB97X-D3(BJ), in def2-TZVP with def2-SVP on C and H. So were that path's intermediates, and the reactants' complex and the deepest one where the potential binds them by over 34 kJ/mol, in one whole spin. That functional also gave the harmonic vibrations (by finite differences), the dipoles, the Mayer bond orders and the Hirshfeld charges, whose free atoms are spherical, spin-restricted Hartree–Fock ones.", "energies": "Single points on those structures in def2-TZVPD, with no counterpoise correction. ωB97M-V is the main method, and each molecule has the spin that is lowest in it. Open shells are unrestricted, and so is a singlet saddle, pair's complex or molecule with a partly filled d shell, where ωB97X-D3(BJ) finds that lower. Those states were tested for stability only in that functional, from which the others start. The d⁰ molecules of Cr, Ru and Os were tested too, unless a doubt says otherwise, but are taken as open shells only where all four functionals prefer that by 8 kJ/mol or more, since exact exchange favours it. Other singlet molecules are restricted and untested. r²SCAN has no exact exchange, and usually puts barriers too low. Spin–orbit coupling is left out, but for the levels of free O, OH and halogen atoms, which are from separate first-order PBE0 runs in our DFT code.", "CCSD(T)": "On restricted Hartree–Fock orbitals with a frozen core, in def2-TZVPP, plus MP2's change on going to def2-QZVPP. It isn't extrapolated to a complete basis. Transition metals' outer s and p shells, and the d shells of Ga to Br and In to I, are correlated in these valence bases with no counterpoise correction, which overbinds their saddles and complexes (by up to 26 kJ/mol, or 39%, in a few tests in MP2).", "thermal_terms": "Ideal gases at 1 bar, of rigid rotors with unscaled harmonic vibrations, each in one conformer. The entropy of modes under about 100 cm⁻¹ is damped by Grimme's formula. All the methods share these terms."}, "known_errors": ["Against measurements on small molecules, ωB97M-V missed three of our five marks. Its reaction enthalpies are off by 7 kJ/mol on average (8%) in 27 cases with no transition metal, which passed, and by 20 (24%) in 14 with one, which missed. Its 16 rates of abstraction are off threefold on average, which passed. Its 12 other rates are off twentyfold, and their changes between like cases by 106%, which missed. The worst are its only two of transition metals: Ti(NMe2)4 with NH3 is ten million times too slow, for no known reason, and Fe(CO)4 with H2, which changes spin, 20,000 times too fast. Its 20 activation energies are off by 7 kJ/mol (42%), which missed. In that order CCSD(T), which lacks that Ti case, is off by 6%, 16%, elevenfold, eightfold and 21%. Four more cases have no calculated rate. Nearly all the rates are of silanes and germanes, and none is of Mo, W, Ru, Rh or Ir, nor of an exchange between centres, a silylation, an addition to an oxo or a transfer of O.", "In 47 random cases with a rate, most of them small, a separate search from other random starts gave one over ten times higher in 1 (2%), by 300,000 times, and over ten times lower in 2.", "DFT refines only the potential's lowest saddle for a stage, unless that fails. "], "molecules": {"NbF5": {"spin": "singlet", "reacting_bonds": ["Nb–F 1.87 Å, order 0.93"], "charges_e": ["Nb +1.16"], "dipole_D": 0.01, "symmetry_number": 6}, "SiH3N(CH3)2": {"spin": "singlet", "reacting_bonds": ["Si–N 1.72 Å, order 1.11"], "charges_e": ["Si +0.34"], "dipole_D": 1.06, "symmetry_number": 1}, "Nb(N(CH3)2)F4": {"spin": "singlet", "reacting_bonds": ["Nb–N 1.90 Å, order 1.15"], "charges_e": ["Nb +1.03"], "dipole_D": 4.83, "symmetry_number": 2}, "SiH3F": {"spin": "singlet", "reacting_bonds": ["Si–F 1.61 Å, order 1.06"], "charges_e": ["Si +0.43"], "dipole_D": 1.32, "symmetry_number": 3}}, "reaction_enthalpy_at_298_K_kJ_mol": {"ωB97M-V": -35.1, "PW6B95-D3(BJ)": -41.5, "PBE0-D3(BJ)": -35.7, "r²SCAN-D4": -34.3, "CCSD(T)": -49.0, "range": "14.7 kJ/mol, 38% of their mean size", "signs": "agree"}, "of_which_zero_point_kJ_mol": -0.8, "reaction_entropy_at_298_K_J_mol_K": 1.5, "ωB97M-V_reaction_free_energy_at_1_bar_kJ_mol": {"100 °C": -35.2, "200 °C": -34.7, "300 °C": -34.1, "400 °C": -33.5}, "paths": [{"whole_spin": "singlet", "tries": 128, "path": "The lowest found, which DFT didn't confirm whole, so it has no rate. A lower one may exist.", "stages": [{"no_saddle_in_DFT": "The potential has one between the reactants' complex and the products' complex. DFT converged one from it, but its descents didn't reach those minima.", "electronic_energy_of_the_potentials_saddle_over_the_free_reactants_kJ_mol": {"ωB97M-V": -29.1, "PW6B95-D3(BJ)": -27.4, "PBE0-D3(BJ)": -18.1, "r²SCAN-D4": -24.3, "range": "11.0 kJ/mol, 44% of their mean size", "signs": "agree"}}], "lowest_complexes_found": [{"what": "the reactants' complex", "enthalpy_over_the_free_reactants_at_298_K_kJ_mol": {"ωB97M-V": -110.6, "PW6B95-D3(BJ)": -103.2, "PBE0-D3(BJ)": -97.0, "r²SCAN-D4": -101.9, "range": "13.6 kJ/mol, 13% of their mean size", "signs": "agree"}, "entropy_at_298_K_J_mol_K": -188.1, "parting": ["Nb–F 1.88 Å, order 0.87", "Si–N 1.80 Å, order 0.86"], "forming": ["Nb–N 2.35 Å, order 0.38", "Si–F 2.77 Å, order 0.05"], "charge_on_the_first_reactants_atoms_e": -0.19}]}], "run_times": ["search over shapes, conformers and spins, with the learned potential OrbMol-v2, 4 runs (5 to 14 atoms): 13 to 52 s each on 4 vCPUs (AMD EPYC, Intel Xeon).", "ωB97X-D3(BJ) relaxations and vibrations, and single points in four functionals, in PySCF, 2 runs (6 to 14 atoms): 133 to 877 s each on 8 vCPUs (AMD EPYC).", "ωB97X-D3(BJ) relaxations and vibrations, and single points in four functionals, in PySCF, 2 runs (5 to 13 atoms): 30 to 245 s each on 4 vCPUs (AMD EPYC).", "search for a reaction's path, with the learned potential OrbMol-v2, 2 runs (19 atoms): 411 to 529 s each on 16 vCPUs (AMD EPYC, Intel Xeon).", "ωB97X-D3(BJ) saddle search and vibrations, and single points in four functionals, in PySCF (19 atoms): 7,858 s on 16 vCPUs (AMD EPYC).", "ωB97X-D3(BJ) relaxation of a complex, its vibrations, and single points in four functionals, in PySCF (19 atoms): 1,460 s on 16 vCPUs (AMD EPYC).", "CCSD(T) in a triple-zeta basis, and MP2 in that and a quadruple-zeta one, in PySCF, 2 runs (6 to 13 atoms): 349 to 463 s each on 8 vCPUs (AMD EPYC).", "CCSD(T) in a triple-zeta basis, and MP2 in that and a quadruple-zeta one, in PySCF (14 atoms): 2,510 s on 32 vCPUs (AMD EPYC).", "CCSD(T) in a triple-zeta basis, and MP2 in that and a quadruple-zeta one, in PySCF (5 atoms): 18 s on 4 vCPUs (AMD EPYC)."]}